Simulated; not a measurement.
{"property": "local vibrational modes of a defect", "host": "α-quartz SiO₂", "formula": "SiO2", "defect": "B on a site of Si paired with N on a site of O", "symbol": "B_Si–N_O", "charge": "+1", "space_group_of_the_host": "P3_221", "series": ["Local modes of B on a site of Si paired with another defect, in α-quartz SiO₂", "Local modes of B_Si–N_O in α-quartz SiO₂, by charge", "Local modes of B_Si–N_O(+1) across hosts"], "method": "Every value is calculated by DFT, and not measured, in the plane-wave PAW program VASP 6.6.1, and is in the meta-GGA r²SCAN unless it's under another method's name. The cell has 72 sites, on the lattice of r²SCAN in our DFT code, with one mean-value k-point, a cutoff of 500 eV and the PAW files B_GW, N_GW_new, O_GW_new and Si. Its charge has a uniform background, and its forces no correction for that. Each run began with a rough one in PBEsol, from neutral atoms, whose mismatch in charge can set off a BRMIX warning there. The form and spin that it starts from were the lowest at this charge in HSE06, in a search of many sites, shapes and spins in our DFT code, on an earlier build, in which this charge is stable for some Fermi levels. That leaves out states whose carrier spreads into the host's bands. Such a search misses a lower form in about 4% of cases. r²SCAN relaxed that start, and moved each light atom (B#2 and N#1) by ±0.02 Å along three axes. The other force constants began as the perfect supercell's in r²SCAN, with guessed springs for new bonds. Those that a local mode needs were then calculated, by further moves along it, until at least 95% of it lay along calculated moves. That analysis is by our own code. To compare methods, the screened hybrid HSE06 and the GGAs PBEsol and RPBE were each set to relax the defect in that cell, and to move it there along the highest of those modes, up to three (only the highest of a degenerate set), allowing for a small change in their shape. As a check, r²SCAN did the same in a larger cell, of 144 sites. All keep that one lattice. Each method's own would change its values. There is no dispersion term, spin–orbit coupling, temperature or zero-point expansion of the lattice.", "lab_check": "For modes of heavier atoms, r²SCAN passed a check against 45 measured lines in semiconductors, with none in an oxide. It found no mode for one. Its harmonic values of the rest were 2.0% off on average and 9% at worst, and its changes between defects in one host were 8% off, with the right sign in 269 of the 270 that were over 3%. HSE06 was about 2% off, and PBEsol and RPBE 3 to 4% too low. Over both H and heavier atoms, 45 isotope shifts were 4.6% off. Most of the measured lines were read in abstracts, reviews and tables, and no mode in a gap of the host's bands was among them.", "known_error": "In 95 defects in oxides, nitrides and other crystals with wide gaps, a cell of about twice this size changed local modes by 0.5% on average and 2.6% at most, but for one that relaxed otherwise. A 2×2×2 k-mesh changed those of about 120 defects by 0.2% on average and 3% at most. Harder PAW files at 950 eV changed 115 defects' modes by 0.5% on average and 7% at most. Moving every atom changed three defects' by at most 0.2%. A mode near a band's edge can count as local in one cell and not in another, and one can be missed if it's weakly localised, above all in a gap, or if it lies mostly on a displaced neighbour. Under 1,000 cm⁻¹ HSE06's values, which come from its forces, are now and then rough. ", "definitions": "A local mode here lies outside the perfect crystal's phonon bands (over 1% above their top, or in a gap and 2.5% clear of them), and has at least 30% of its kinetic energy on the light atoms and their neighbours. The defect's other atoms may have modes of their own, which are given apart, and only where they were calculated and lie over 2% above the bands. The point group is that of the atoms within about 3 Å of the defect, to 0.05 Å. Modes that it makes degenerate are given as one, at their mean, since the cell's shape and its k-points can split them, and can lower the point group too. Wavenumbers are harmonic unless they're called anharmonic, and are for each element's commonest isotope. Whether a mode shows in infrared absorption or Raman scattering isn't calculated. A light atom's force constants and own wavenumbers are with every other atom held, along its three principal axes, and aren't lines of a spectrum. Its quartiles are those of the wavenumbers among which its kinetic energy along that axis is shared once all atoms move. Inside the host's bands these are rough, since they rest mostly on the perfect crystal's force constants, and are no sharp lines. A small v is a vacancy.", "structure_in_r²SCAN": {"shape": "One N lies between the sites, with 1 O at 1.34 Å, 1 B at 1.54 Å and 1 Si at 1.90 Å. One B lies 0.51 Å from a 4-fold site of Si, with 2 O at 1.33 Å and 1 N at 1.54 Å. A 2-fold site of O is empty, 1.21 Å from the N and 1.88 Å from the B. Those two atoms are 1.54 Å apart.", "point_group": "C1", "atoms_Å": {"N#1": "0.000 0.000 0.000", "B#2": "-0.369 -0.186 1.482", "O#3": "-0.989 -1.336 1.717", "O#4": "-0.164 0.844 2.300", "O#5": "-1.084 0.421 -0.674", "Si#6": "1.689 0.175 -0.848", "O#7": "5.436 -0.087 -0.020", "O#8": "2.762 0.223 0.337"}, "largest_force_left_eV/Å": 0.008}, "electrons_in_r²SCAN": {"net_spin_μB": 1, "moments_in_the_atoms'_spheres_μB": {"N#1": 0.52, "O#5": 0.23}, "least_gap_within_one_spin_at_the_k_point_eV": 2.55, "energies_of_other_net_spins_above_it_unrelaxed_eV": {"3 μB": 5.9}}, "top_of_the_host's_phonon_bands_in_r²SCAN": "1226 cm⁻¹, from the force constants of a perfect cell of 144 sites. Those lack the long-range field of the longest longitudinal optical waves, which may lie higher, or in a gap. Without that field a gap among the optical bands can also close, and a mode in it then isn't listed.", "local_modes": [{"r²SCAN_wavenumber_cm⁻¹": 1508, "degeneracy": 1, "lies": "23% above the host's phonon bands", "shares_of_its_kinetic_energy": {"B#2": 0.64, "O#3": 0.17, "O#4": 0.16}, "moves_for_a_longest_of_1": {"B#2": "0.38 0.90 0.20", "O#3": "-0.21 -0.35 0.12", "O#4": "-0.10 -0.33 -0.23"}, "changes_of_bonds_with_those_moves": {"B#2–O#3": 1.35, "B#2–O#4": -1.29}, "direction_of_B#2's_move": "78° from the c axis", "isotopes_in_r²SCAN": [{"change": "¹⁰B in place of ¹¹B at B#2", "wavenumber_cm⁻¹": 1556, "shift_cm⁻¹": 47.5}], "by_method_cm⁻¹": {"r²SCAN": 1508, "HSE06": 1535, "PBEsol": 1484, "RPBE": 1460, "r²SCAN in the larger cell": 1508}, "methods'_range_as_%_of_their_mean": 5.0}, {"r²SCAN_wavenumber_cm⁻¹": 1293, "degeneracy": 1, "lies": "5% above the host's phonon bands, but so near them that the longest longitudinal optical waves, which the cell lacks, may reach it", "shares_of_its_kinetic_energy": {"B#2": 0.29, "O#4": 0.27, "O#3": 0.24, "N#1": 0.06, "O#5": 0.04}, "moves_for_a_longest_of_1": {"N#1": "-0.21 0.11 -0.33", "B#2": "-0.33 -0.09 0.94", "O#3": "0.39 0.57 -0.29", "O#4": "-0.21 -0.62 -0.45", "O#5": "0.26 -0.07 0.15", "Si#6": "0.06 0.00 -0.02", "O#7": "-0.07 -0.01 0.05", "O#8": "-0.09 0.01 -0.07"}, "changes_of_bonds_with_those_moves": {"B#2–O#3": -1.12, "B#2–O#4": -1.25, "N#1–B#2": 1.27, "N#1–O#5": -0.68}, "direction_of_B#2's_move": "20° from the c axis", "isotopes_in_r²SCAN": [{"change": "¹⁰B in place of ¹¹B at B#2", "wavenumber_cm⁻¹": 1313, "shift_cm⁻¹": 19.9}, {"change": "¹⁵N in place of ¹⁴N at N#1", "wavenumber_cm⁻¹": 1291, "shift_cm⁻¹": -2.2}], "by_method_cm⁻¹": {"r²SCAN": 1293, "HSE06": 1336, "PBEsol": 1275, "RPBE": 1249, "r²SCAN in the larger cell": 1289}, "methods'_range_as_%_of_their_mean": 6.8}, {"r²SCAN_wavenumber_cm⁻¹": 994, "degeneracy": 1, "lies": "in the gap between the host's phonon bands, from 861 to 1062 cm⁻¹", "motion": "It's shared by N#1 and B#2.", "shares_of_its_kinetic_energy": {"N#1": 0.41, "B#2": 0.3, "O#3": 0.08, "O#4": 0.07, "O#5": 0.03}, "moves_for_a_longest_of_1": {"N#1": "0.62 0.14 -0.77", "B#2": "-0.39 -0.07 0.89", "O#3": "-0.21 -0.29 0.19", "O#4": "0.22 0.29 0.09", "O#5": "-0.24 0.01 -0.04", "Si#6": "-0.05 -0.03 0.10", "O#8": "0.05 -0.01 0.02"}, "changes_of_bonds_with_those_moves": {"B#2–O#4": -0.11, "N#1–B#2": 1.87, "N#1–O#5": 0.29, "N#1–Si#6": -1.0}, "direction_of_N#1's_move": "39° from the c axis", "isotopes_in_r²SCAN": [{"change": "¹⁰B in place of ¹¹B at B#2", "wavenumber_cm⁻¹": 1008, "shift_cm⁻¹": 14.1}, {"change": "¹⁵N in place of ¹⁴N at N#1", "wavenumber_cm⁻¹": 981, "shift_cm⁻¹": -13.1}], "by_method_cm⁻¹": {"r²SCAN": 994, "HSE06": 1014, "PBEsol": 990, "RPBE": 977, "r²SCAN in the larger cell": 986}, "methods'_range_as_%_of_their_mean": 3.7}], "light_atoms_in_r²SCAN": [{"atom": "B#2", "neighbours_Å": {"O#3": 1.328, "O#4": 1.331, "N#1": 1.538}, "principal_axes": [{"axis": "0.39 0.90 0.19", "force_constant_eV/Å²": 64.8, "own_wavenumber_cm⁻¹": 1265, "quartiles_cm⁻¹": [830, 1510, 1510]}, {"axis": "0.30 0.07 -0.95", "force_constant_eV/Å²": 37.9, "own_wavenumber_cm⁻¹": 967, "quartiles_cm⁻¹": [690, 990, 1290]}, {"axis": "0.87 -0.43 0.24", "force_constant_eV/Å²": 15.1, "own_wavenumber_cm⁻¹": 610, "quartiles_cm⁻¹": [520, 670, 690]}]}, {"atom": "N#1", "neighbours_Å": {"O#5": 1.344, "B#2": 1.538, "Si#6": 1.898}, "principal_axes": [{"axis": "-0.64 0.28 -0.71", "force_constant_eV/Å²": 43.6, "own_wavenumber_cm⁻¹": 920, "quartiles_cm⁻¹": [420, 1080, 1210]}, {"axis": "0.76 0.12 -0.64", "force_constant_eV/Å²": 33.6, "own_wavenumber_cm⁻¹": 808, "quartiles_cm⁻¹": [610, 770, 990]}, {"axis": "0.09 0.95 0.29", "force_constant_eV/Å²": 9.62, "own_wavenumber_cm⁻¹": 432, "quartiles_cm⁻¹": [300, 450, 500]}]}], "bonds_by_method_Å": {"mean from B#2 to O#3 and O#4": {"r²SCAN": 1.33, "HSE06": 1.325, "PBEsol": 1.336, "RPBE": 1.342, "r²SCAN in the larger cell": 1.33}, "N#1–O#5": {"r²SCAN": 1.344, "HSE06": 1.324, "PBEsol": 1.338, "RPBE": 1.354, "r²SCAN in the larger cell": 1.343}}, "host_crystal": {"primitive_cell_Å": ["4.9192 0.0000 0.0000", "-2.4596 4.2602 0.0000", "0.0000 0.0000 5.4160"], "supercell_matrices": {"72 sites": [[-1, -2, -1], [1, 2, -1], [2, 0, -1]]}}, "run_times": ["r²SCAN relaxation, force constants and local modes, in VASP, in the small cell (72 atoms): 5,784 s on 16 vCPUs (AMD EPYC).", "HSE06 relaxation and displacements, in VASP, in the small cell (72 atoms): 4,201 s on 32 vCPUs (Intel Xeon).", "PBEsol relaxation and displacements, in VASP, in the small cell (72 atoms): 781 s on 16 vCPUs (AMD EPYC).", "RPBE relaxation and displacements, in VASP, in the small cell (72 atoms): 1,553 s on 16 vCPUs (AMD EPYC).", "r²SCAN relaxation and displacements, in VASP, in the main cell (144 atoms): 5,928 s on 32 vCPUs (Intel Xeon).", "r²SCAN single point at another spin, in VASP, in the small cell (72 atoms): 111 s on 16 vCPUs (AMD EPYC)."]}